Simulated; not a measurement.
{"formula": "YPdGe3", "space_group": "Cmmm", "property": "orbital make-up of the electronic states", "method": {"name": "r²SCAN, with Löwdin's projections of the states", "program": "our DFT code", "known_error": "In our tests on 61 crystals, our DFT code and VASP agreed within 0.05 eV on a centre and 1 point on a share nine times in ten, but another choice of orbitals often changes a share by 10 to 60% of itself, and typically moves a centre by 0.1 eV, or by 0.3 for an early metal's d and 0.7 for a metal's p."}, "notes": ["Our DFT code projects the states on free atoms' orbitals, made orthogonal by Löwdin's method, and our own script averages over energy, so counts and shares are approximate.", "A shell's centre is the mean energy of the middle 80% of its filled states, over all its element's atoms, and its marks are the means around their 10% and 90% points. Its count includes its share of the bonds, so a formally empty shell has one too.", "Energies are from the Fermi level, and states are counted down to −12 eV, or −17 for Y 4d, Ge 4s and Ge 4p. A shell may have gaps between its marks, so its centre is a mean and needn't be a level. Weight in a distant band can pull a mark far out, and the centre too.", "Densities of states are of both spins, and are converged to about 5%, except beside narrow peaks and in dips. Those at the Fermi level are averaged over about 0.1 eV, so beside a steep edge they take in its tail.", "The rest of the states lies in shells that aren't named, such as most elements' outer s, or in no orbital, as between the atoms. Most metals' empty p shells aren't projected on, so their neighbours' counts and shares take in part of that weight.", "The d shell of Y is wide enough to take in part of the neighbours' states, so its weight in the filled states and at the Fermi level can be too high."], "values": {"filled_shells": {"Y 4d": {"electrons_per_atom": 2.1, "centre_eV": -2.62, "lower_mark_eV": -8.2, "upper_mark_eV": -0.4}, "Pd 4d": {"electrons_per_atom": 9.2, "centre_eV": -4.41, "lower_mark_eV": -6.1, "upper_mark_eV": -2.3}, "Ge 4s": {"electrons_per_atom": 1.4, "centre_eV": -9.09, "lower_mark_eV": -11.6, "upper_mark_eV": -3.5}, "Ge 4p": {"electrons_per_atom": 2.8, "centre_eV": -3.67, "lower_mark_eV": -8.2, "upper_mark_eV": -1.0}}, "states_at_the_fermi_level_per_eV_per_atom": 0.24, "mean_states_per_eV_per_atom_in_ranges_from_the_fermi_level": {"−1.5 to 0 eV": 0.39, "−0.3 to 0 eV": 0.28, "0 to 0.3 eV": 0.25, "0 to 1.5 eV": 0.3}, "shares_at_the_fermi_level_percent": {"Ge 4p": 42, "Y 4d": 36, "Pd 4d": 10, "Ge 4s": 8, "the rest": 4}, "states_at_the_fermi_level_per_eV_per_atom_of_its_element": {"Y 4d": 0.43, "Pd 4d": 0.12, "Ge 4s": 0.032, "Ge 4p": 0.17}}, "structure": {"cell": {"a": 4.216, "b": 22.321, "c": 4.161}, "sites": [["Y", "4i", 0, 0.1694, 0], ["Pd", "4j", 0, 0.3865, 0.5], ["Ge", "4i", 0, 0.4452, 0], ["Ge", "4j", 0, 0.0552, 0.5], ["Ge", "4j", 0, 0.2789, 0.5]], "relaxed_in": "r²SCAN", "starting_structure": "a guess, made by putting other elements into another crystal's structure, and relaxing or resizing it with learned potentials"}, "ground_state": {"method": "r²SCAN", "program": "our DFT code", "energy_above_hull_meV_per_atom": 59, "magnetic_order": "none"}, "notes_on_the_results": {"notes": ["Within 1.5 eV of the Fermi level the density of states, per eV and atom and averaged over about 0.1 eV, is highest (0.59) at the upper end of that range. Within 1.5 eV of the Fermi level it is lowest (0.22) at +0.50 eV."]}, "run_times": {"this_property": ["Our DFT code, r²SCAN single point with density of states (10 atoms, 9×9×9 k-mesh, 16×16×16 k-mesh for the density of states): 54 s on 16 vCPUs (AMD EPYC)."]}}